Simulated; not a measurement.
{"series": "Thermal ALD on NbSi₂(10-12) from NbCl5", "what_changes": "the co-reactant", "about": "These values are gathered from the members' own records, and the series may have further members that aren't given here. A pair of members is compared in the methods that have both. The methods disagree on it if two put it in opposite orders, each by more than any stated margin, and it's otherwise too close to tell if one is within that margin. Signs are counted likewise. A percentage is null where the mean size is within the margin. Agreement between methods doesn't show that they're right.", "quantities": [{"quantity": "the lowest temperature at which the film grows, limited or not, in K", "methods_and_checks": ["Our own mean-field simulations of thermal ALD on one face of the film, every 25 °C from 50 to 650 °C, with rate constants from plane-wave DFT: rev-vdW-DF2's structures and vibrations, and each functional's single points. Doses are 10 Pa of the precursor for 2 s and 100 Pa of each co-reactant for 10 s. optB88-vdW is close kin to rev-vdW-DF2, and RPBE has no dispersion, which can give a molecule a false barrier to landing. The model has only the film's own surface and buries free carbon only where a quantity says so, so it can miss the decomposition that ends a real window. It assumes that by-products never return, so that an uphill cycle can run, that a dose of Si or B limits itself, and that just one layer of a compound film can react in a cycle, and mixes freely. It also assumes that H and a co-reactant's own species don't crowd the precursor's, though in DFT's layers they do. Many windows rest on that, so a note gives rev-vdW-DF2's value with shared crowding where it differs. Each cycle has its own list of steps, whose choice can change a carbon-bearing precursor's growth hundreds of times, and decide whether there is any. A full layer can jam, since a step's products need their whole size in it, which can give a false lack of growth. Growth can be very sensitive to those sizes: making one residue 7% smaller cut one cycle's a hundredfold, and giving fragments that differ only in H their own sizes, in place of one, moved some onsets by over 200 K, in several functionals alike. Growth counts as the film's where it's near its composition, the precursor doesn't go on depositing with its residues, and no one foreign solid stays favoured, with over one atom a nm² of its foreign elements on the face, through all the doses (in unlimited growth, the precursor's) of the last cycle, or of most of the last ones where they swing. One usually is after some dose, so a real film may be impure. Growth doesn't count as self-limited where a longer dose of the precursor, or of a co-reactant with Al or Zn, was found to raise the deposit steeply, to several layers. All four functionals put every checked deposition from a halide, a carbonyl or RuO4 too far uphill, by about half of its enthalpy's mean size, so a lack of growth, or etching, may be false even where they agree. This model missed our pass mark against published processes (70% of each outcome right, and temperatures within 50 K, better than guessing their median and 75% in order). So did an earlier version, whose cases guided its changes. It ran at its own doses, on flat faces, and is fitted to no case, but wasn't built blind to any. Growth counted, self-limited or not, at any temperature that the paper tried, unless one foreign solid stayed favoured. The figures are rev-vdW-DF2's. Its new cases are too few for a pass. Of 6 processes that grew the metal, it grew it in 3, but all of those are just old cases with one more dose. In 6 that grew an oxide or a nitride, it grew no metal, but nothing else either. For 7 precursors, its temperatures of decomposition were a mean 219 K from the published ones (42% of the absolute temperature; +162 K with its sign), or 120 K (23%; +40 K) if their carbon can become graphite, against 85 K for guessing their median. Many of the published ones are only upper bounds, and one is disputed. On the old cases, which are no test of the changes, it grew the metal in 19 of the 24 that did (RPBE in 4, and rev-vdW-DF2 in 2 if every adsorbate crowds every other), and wrongly in 3 of the 11 that didn't. It was off by 78 K (16%; +58 K) in 18 lowest reported temperatures of growth, against 47 K for guessing, and by 267 K (50%; +255 K) in 8 of decomposition, or 126 K (24%; +37 K) with graphite, against 86 K. Temperatures outside 50 to 650 °C count as those ends, and without graphite 9 of the 15 precursors didn't decompose below 650 °C. Most of the processes that grew the metal burn the ligands of Ru, Rh or Ir, and none confirms the model's growth from a chloride, or of a silicide or an aluminide. The model also missed our pass mark on published processes for Co, Cu, Ni, Pt, W and four nitrides, with no silicide or aluminide among them. They were listed beforehand, but the model was then changed after runs on closely related cycles, and a few weren't calculated. In rev-vdW-DF2 it grew the metal in 13 of 15 that did (7 if every adsorbate crowds every other, and 4 in RPBE), though two of those were only a Cu precursor's own decomposition. The count stayed at 13 until more of nitrogen's steps were added, which made it 14, but that came after these results had been seen, so the gain is no test. It grew the metal in just 2 of 12 more that had been set aside as poorer tests. It grew a conducting nitride in 2 of 10 that did, and only from 450 °C. Of 28 that gave an oxide, another nitride or nothing, it wrongly grew the conductor in 11 (4 with that crowding), and nothing in 14. With O₂ or O₃ as the only co-reactant, all 12 processes of Co, Cu, Ni and W really gave oxides, but it gave the metal in 7. It was off by a mean 122 K (23% of the absolute temperature; +89 K with its sign) in 11 lowest reported temperatures of growth, most of all on the nitrides, against 79 K for guessing their median. In 11 temperatures of decomposition, many only bounds and none on Cu or Ni, it was off by 264 K (51%; +264 K), or 135 K (26%; +84 K) with graphite, against 66 K. Those figures count as 650 °C the 2 that didn't grow below that, and the 7 that didn't decompose (1 with graphite)."], "members": [{"member": "Si2Cl6 and then H2", "note": "None up to 923 K in rev-vdW-DF2, r²SCAN+rVV10, optB88-vdW and RPBE. That rate is an upper bound, and the pressure can be several powers of ten off, so any etching, onset or end of growth there is unsure. Near or below the simulated amounts of Cl*, Si* and SiCl*, DFT's layers rebuild the face or react, so their saturation is unsure, and a real face may go on reacting."}, {"member": "Si2H6", "note": "None up to 923 K in rev-vdW-DF2, r²SCAN+rVV10 and optB88-vdW. With shared crowding, 523 K. NbCl4 leaves as fast as its vapour pressure in the model allows at 100 °C in rev-vdW-DF2; 50 and 100 °C in r²SCAN+rVV10; 100 to 175 °C in optB88-vdW. That rate is an upper bound, and the pressure can be several powers of ten off, so any etching, onset or end of growth there is unsure. Whether the film grows up to 400 °C in rev-vdW-DF2 is reversed if a metal atom can join or leave the film with one halogen, as at a kink. In rev-vdW-DF2 at 200 to 400 °C a dose converts or removes nearly all of the main solid in the one layer within reach, so with a deeper reach it might go on. Near or below the simulated amounts of Cl* and Si*, DFT's layers rebuild the face or react, so their saturation is unsure, and a real face may go on reacting.", "RPBE": 473.0}, {"member": "Si3H8", "note": "None up to 923 K in rev-vdW-DF2, r²SCAN+rVV10 and optB88-vdW. With shared crowding, 548 K. NbCl4 leaves as fast as its vapour pressure in the model allows at 100 °C in rev-vdW-DF2; 50 to 100 °C in r²SCAN+rVV10; 100 to 175 °C in optB88-vdW. That rate is an upper bound, and the pressure can be several powers of ten off, so any etching, onset or end of growth there is unsure. Whether the film grows up to 400 °C in rev-vdW-DF2 is reversed if a metal atom can join or leave the film with one halogen, as at a kink. In rev-vdW-DF2 at 200 to 400 °C a dose converts or removes nearly all of the main solid in the one layer within reach, so with a deeper reach it might go on. Near or below the simulated amounts of Cl* and Si*, DFT's layers rebuild the face or react, so their saturation is unsure, and a real face may go on reacting.", "RPBE": 473.0}, {"member": "SiCl4 and then H2", "note": "None up to 923 K in rev-vdW-DF2, r²SCAN+rVV10, optB88-vdW and RPBE. That rate is an upper bound, and the pressure can be several powers of ten off, so any etching, onset or end of growth there is unsure. Near or below the simulated amounts of Cl* and SiCl*, DFT's layers rebuild the face or react, so their saturation is unsure, and a real face may go on reacting."}, {"member": "SiH2Cl2", "note": "None up to 923 K in rev-vdW-DF2, r²SCAN+rVV10 and optB88-vdW. NbCl4 leaves as fast as its vapour pressure in the model allows at 75 °C in rev-vdW-DF2; 50 °C in r²SCAN+rVV10; 100 to 150 °C in optB88-vdW. That rate is an upper bound, and the pressure can be several powers of ten off, so any etching, onset or end of growth there is unsure. In rev-vdW-DF2 at 200 to 400 °C a dose converts or removes nearly all of the main solid in the one layer within reach, so with a deeper reach it might go on. Near or below the simulated amounts of Cl* and SiCl*, DFT's layers rebuild the face or react, so their saturation is unsure, and a real face may go on reacting.", "RPBE": 648.0}, {"member": "SiH2I2", "note": "None up to 923 K in rev-vdW-DF2, r²SCAN+rVV10 and optB88-vdW. That rate is an upper bound, and the pressure can be several powers of ten off, so any etching, onset or end of growth there is unsure. In rev-vdW-DF2 at 200 to 400 °C a dose converts or removes nearly all of the main solid in the one layer within reach, so with a deeper reach it might go on. Near or below the simulated amounts of Cl*, I* and Si*, DFT's layers rebuild the face or react, so their saturation is unsure, and a real face may go on reacting.", "RPBE": 698.0}, {"member": "SiH3CH3", "note": "None up to 923 K in rev-vdW-DF2, r²SCAN+rVV10 and optB88-vdW. The cycles already deposit from 673 K in RPBE (solid C), and only the favouring of that solid keeps this from counting. How much of it would form wasn't calculated. NbCl4 leaves as fast as its vapour pressure in the model allows at 75 °C in rev-vdW-DF2; 50 to 75 °C in r²SCAN+rVV10; 100 to 150 °C in optB88-vdW. That rate is an upper bound, and the pressure can be several powers of ten off, so any etching, onset or end of growth there is unsure. Near or below the simulated amounts of Cl* and Si*, DFT's layers rebuild the face or react, so their saturation is unsure, and a real face may go on reacting.", "RPBE": 723.0}, {"member": "SiH3Cl", "note": "None up to 923 K in rev-vdW-DF2, r²SCAN+rVV10 and optB88-vdW. NbCl4 leaves as fast as its vapour pressure in the model allows at 50 to 75 °C in rev-vdW-DF2; 50 to 75 °C in r²SCAN+rVV10; 100 to 150 °C in optB88-vdW. That rate is an upper bound, and the pressure can be several powers of ten off, so any etching, onset or end of growth there is unsure. Whether the film grows up to 400 °C in rev-vdW-DF2 is reversed if a metal atom can join or leave the film with one halogen, as at a kink. In rev-vdW-DF2 at 200 to 400 °C a dose converts or removes nearly all of the main solid in the one layer within reach, so with a deeper reach it might go on. Near or below the simulated amounts of Cl* and Si*, DFT's layers rebuild the face or react, so their saturation is unsure, and a real face may go on reacting.", "RPBE": 473.0}, {"member": "SiH3N(CH3)2", "note": "None up to 923 K in rev-vdW-DF2, r²SCAN+rVV10 and optB88-vdW. The cycles already deposit from 548 K in RPBE (solid SiC), and only the favouring of that solid keeps this from counting. How much of it would form wasn't calculated. NbCl4 leaves as fast as its vapour pressure in the model allows at 50 °C in r²SCAN+rVV10; 100 °C in optB88-vdW. That rate is an upper bound, and the pressure can be several powers of ten off, so any etching, onset or end of growth there is unsure. Near or below the simulated amounts of Cl*, NH*, N* and Si*, DFT's layers rebuild the face or react, so their saturation is unsure, and a real face may go on reacting.", "RPBE": 573.0}, {"member": "SiH4", "note": "None up to 923 K in rev-vdW-DF2 and r²SCAN+rVV10. NbCl4 leaves as fast as its vapour pressure in the model allows at 50 and 100 °C in r²SCAN+rVV10; 100 to 175 °C in optB88-vdW. That rate is an upper bound, and the pressure can be several powers of ten off, so any etching, onset or end of growth there is unsure. Whether the film grows up to 400 °C in rev-vdW-DF2 is reversed if a metal atom can join or leave the film with one halogen, as at a kink. In rev-vdW-DF2 at 200 to 400 °C a dose converts or removes nearly all of the main solid in the one layer within reach, so with a deeper reach it might go on. Near or below the simulated amounts of Cl* and Si*, DFT's layers rebuild the face or react, so their saturation is unsure, and a real face may go on reacting.", "optB88-vdW": 423.0, "RPBE": 473.0}, {"member": "SiH4 and then H2", "note": "None up to 923 K in rev-vdW-DF2 and r²SCAN+rVV10. NbCl4 leaves as fast as its vapour pressure in the model allows at 50 and 100 °C in r²SCAN+rVV10; 100 to 175 °C in optB88-vdW. That rate is an upper bound, and the pressure can be several powers of ten off, so any etching, onset or end of growth there is unsure. Whether the film grows up to 400 °C in rev-vdW-DF2 is reversed if a metal atom can join or leave the film with one halogen, as at a kink. In rev-vdW-DF2 at 200 to 400 °C a dose converts or removes nearly all of the main solid in the one layer within reach, so with a deeper reach it might go on. Near or below the simulated amounts of Cl* and Si*, DFT's layers rebuild the face or react, so their saturation is unsure, and a real face may go on reacting.", "optB88-vdW": 423.0, "RPBE": 473.0}, {"member": "SiHCl3 and then H2", "note": "None up to 923 K in rev-vdW-DF2, r²SCAN+rVV10, optB88-vdW and RPBE. That rate is an upper bound, and the pressure can be several powers of ten off, so any etching, onset or end of growth there is unsure. Near or below the simulated amounts of Cl* and Si*, DFT's layers rebuild the face or react, so their saturation is unsure, and a real face may go on reacting."}], "agreement": {"RPBE against optB88-vdW": {"on_each_member's_sign": {"agree": 2, "disagree": 0}, "on_each_pair's_order": {"agree": 0, "disagree": 0, "too_close_to_tell": 1}, "mean_difference": 50.0, "mean_absolute_difference_as_percent_of_the_mean_size": 11.8, "mean_absolute_difference_in_changes_between_members_as_percent_of_their_mean_size": null}}}, {"quantity": "the width of the film's window of self-limited growth up to 400 °C, in K (25 for each temperature in it)", "methods_and_checks": ["Our own mean-field simulations of thermal ALD on one face of the film, every 25 °C from 50 to 650 °C, with rate constants from plane-wave DFT: rev-vdW-DF2's structures and vibrations, and each functional's single points. Doses are 10 Pa of the precursor for 2 s and 100 Pa of each co-reactant for 10 s. optB88-vdW is close kin to rev-vdW-DF2, and RPBE has no dispersion, which can give a molecule a false barrier to landing. The model has only the film's own surface and buries free carbon only where a quantity says so, so it can miss the decomposition that ends a real window. It assumes that by-products never return, so that an uphill cycle can run, that a dose of Si or B limits itself, and that just one layer of a compound film can react in a cycle, and mixes freely. It also assumes that H and a co-reactant's own species don't crowd the precursor's, though in DFT's layers they do. Many windows rest on that, so a note gives rev-vdW-DF2's value with shared crowding where it differs. Each cycle has its own list of steps, whose choice can change a carbon-bearing precursor's growth hundreds of times, and decide whether there is any. A full layer can jam, since a step's products need their whole size in it, which can give a false lack of growth. Growth can be very sensitive to those sizes: making one residue 7% smaller cut one cycle's a hundredfold, and giving fragments that differ only in H their own sizes, in place of one, moved some onsets by over 200 K, in several functionals alike. Growth counts as the film's where it's near its composition, the precursor doesn't go on depositing with its residues, and no one foreign solid stays favoured, with over one atom a nm² of its foreign elements on the face, through all the doses (in unlimited growth, the precursor's) of the last cycle, or of most of the last ones where they swing. One usually is after some dose, so a real film may be impure. Growth doesn't count as self-limited where a longer dose of the precursor, or of a co-reactant with Al or Zn, was found to raise the deposit steeply, to several layers. All four functionals put every checked deposition from a halide, a carbonyl or RuO4 too far uphill, by about half of its enthalpy's mean size, so a lack of growth, or etching, may be false even where they agree. This model missed our pass mark against published processes (70% of each outcome right, and temperatures within 50 K, better than guessing their median and 75% in order). So did an earlier version, whose cases guided its changes. It ran at its own doses, on flat faces, and is fitted to no case, but wasn't built blind to any. Growth counted, self-limited or not, at any temperature that the paper tried, unless one foreign solid stayed favoured. The figures are rev-vdW-DF2's. Its new cases are too few for a pass. Of 6 processes that grew the metal, it grew it in 3, but all of those are just old cases with one more dose. In 6 that grew an oxide or a nitride, it grew no metal, but nothing else either. For 7 precursors, its temperatures of decomposition were a mean 219 K from the published ones (42% of the absolute temperature; +162 K with its sign), or 120 K (23%; +40 K) if their carbon can become graphite, against 85 K for guessing their median. Many of the published ones are only upper bounds, and one is disputed. On the old cases, which are no test of the changes, it grew the metal in 19 of the 24 that did (RPBE in 4, and rev-vdW-DF2 in 2 if every adsorbate crowds every other), and wrongly in 3 of the 11 that didn't. It was off by 78 K (16%; +58 K) in 18 lowest reported temperatures of growth, against 47 K for guessing, and by 267 K (50%; +255 K) in 8 of decomposition, or 126 K (24%; +37 K) with graphite, against 86 K. Temperatures outside 50 to 650 °C count as those ends, and without graphite 9 of the 15 precursors didn't decompose below 650 °C. Most of the processes that grew the metal burn the ligands of Ru, Rh or Ir, and none confirms the model's growth from a chloride, or of a silicide or an aluminide. The model also missed our pass mark on published processes for Co, Cu, Ni, Pt, W and four nitrides, with no silicide or aluminide among them. They were listed beforehand, but the model was then changed after runs on closely related cycles, and a few weren't calculated. In rev-vdW-DF2 it grew the metal in 13 of 15 that did (7 if every adsorbate crowds every other, and 4 in RPBE), though two of those were only a Cu precursor's own decomposition. The count stayed at 13 until more of nitrogen's steps were added, which made it 14, but that came after these results had been seen, so the gain is no test. It grew the metal in just 2 of 12 more that had been set aside as poorer tests. It grew a conducting nitride in 2 of 10 that did, and only from 450 °C. Of 28 that gave an oxide, another nitride or nothing, it wrongly grew the conductor in 11 (4 with that crowding), and nothing in 14. With O₂ or O₃ as the only co-reactant, all 12 processes of Co, Cu, Ni and W really gave oxides, but it gave the metal in 7. It was off by a mean 122 K (23% of the absolute temperature; +89 K with its sign) in 11 lowest reported temperatures of growth, most of all on the nitrides, against 79 K for guessing their median. In 11 temperatures of decomposition, many only bounds and none on Cu or Ni, it was off by 264 K (51%; +264 K), or 135 K (26%; +84 K) with graphite, against 66 K. Those figures count as 650 °C the 2 that didn't grow below that, and the 7 that didn't decompose (1 with graphite)."], "members": [{"member": "Si2Cl6 and then H2", "note": "That rate is an upper bound, and the pressure can be several powers of ten off, so any etching, onset or end of growth there is unsure. Near or below the simulated amounts of Cl*, Si* and SiCl*, DFT's layers rebuild the face or react, so their saturation is unsure, and a real face may go on reacting.", "rev-vdW-DF2": 0.0, "r²SCAN+rVV10": 0.0, "optB88-vdW": 0.0, "RPBE": 0.0}, {"member": "Si2H6", "note": "With shared crowding, 50 K. NbCl4 leaves as fast as its vapour pressure in the model allows at 100 °C in rev-vdW-DF2; 50 and 100 °C in r²SCAN+rVV10; 100 to 175 °C in optB88-vdW. That rate is an upper bound, and the pressure can be several powers of ten off, so any etching, onset or end of growth there is unsure. Whether the film grows up to 400 °C in rev-vdW-DF2 is reversed if a metal atom can join or leave the film with one halogen, as at a kink. In rev-vdW-DF2 at 200 to 400 °C a dose converts or removes nearly all of the main solid in the one layer within reach, so with a deeper reach it might go on. Near or below the simulated amounts of Cl* and Si*, DFT's layers rebuild the face or react, so their saturation is unsure, and a real face may go on reacting.", "rev-vdW-DF2": 0.0, "r²SCAN+rVV10": 0.0, "optB88-vdW": 0.0}, {"member": "Si3H8", "note": "With shared crowding, 25 K. NbCl4 leaves as fast as its vapour pressure in the model allows at 100 °C in rev-vdW-DF2; 50 to 100 °C in r²SCAN+rVV10; 100 to 175 °C in optB88-vdW. That rate is an upper bound, and the pressure can be several powers of ten off, so any etching, onset or end of growth there is unsure. Whether the film grows up to 400 °C in rev-vdW-DF2 is reversed if a metal atom can join or leave the film with one halogen, as at a kink. In rev-vdW-DF2 at 200 to 400 °C a dose converts or removes nearly all of the main solid in the one layer within reach, so with a deeper reach it might go on. Near or below the simulated amounts of Cl* and Si*, DFT's layers rebuild the face or react, so their saturation is unsure, and a real face may go on reacting.", "rev-vdW-DF2": 0.0, "r²SCAN+rVV10": 0.0, "optB88-vdW": 0.0}, {"member": "SiCl4 and then H2", "note": "That rate is an upper bound, and the pressure can be several powers of ten off, so any etching, onset or end of growth there is unsure. Near or below the simulated amounts of Cl* and SiCl*, DFT's layers rebuild the face or react, so their saturation is unsure, and a real face may go on reacting.", "rev-vdW-DF2": 0.0, "r²SCAN+rVV10": 0.0, "optB88-vdW": 0.0, "RPBE": 0.0}, {"member": "SiH2Cl2", "note": "NbCl4 leaves as fast as its vapour pressure in the model allows at 75 °C in rev-vdW-DF2; 50 °C in r²SCAN+rVV10; 100 to 150 °C in optB88-vdW. That rate is an upper bound, and the pressure can be several powers of ten off, so any etching, onset or end of growth there is unsure. In rev-vdW-DF2 at 200 to 400 °C a dose converts or removes nearly all of the main solid in the one layer within reach, so with a deeper reach it might go on. Near or below the simulated amounts of Cl* and SiCl*, DFT's layers rebuild the face or react, so their saturation is unsure, and a real face may go on reacting.", "rev-vdW-DF2": 0.0, "r²SCAN+rVV10": 0.0, "optB88-vdW": 0.0, "RPBE": 50.0}, {"member": "SiH2I2", "note": "That rate is an upper bound, and the pressure can be several powers of ten off, so any etching, onset or end of growth there is unsure. In rev-vdW-DF2 at 200 to 400 °C a dose converts or removes nearly all of the main solid in the one layer within reach, so with a deeper reach it might go on. Near or below the simulated amounts of Cl*, I* and Si*, DFT's layers rebuild the face or react, so their saturation is unsure, and a real face may go on reacting.", "rev-vdW-DF2": 0.0, "r²SCAN+rVV10": 0.0, "optB88-vdW": 0.0, "RPBE": 0.0}, {"member": "SiH3CH3", "note": "NbCl4 leaves as fast as its vapour pressure in the model allows at 75 °C in rev-vdW-DF2; 50 to 75 °C in r²SCAN+rVV10; 100 to 150 °C in optB88-vdW. That rate is an upper bound, and the pressure can be several powers of ten off, so any etching, onset or end of growth there is unsure. Near or below the simulated amounts of Cl* and Si*, DFT's layers rebuild the face or react, so their saturation is unsure, and a real face may go on reacting.", "rev-vdW-DF2": 0.0, "r²SCAN+rVV10": 0.0, "optB88-vdW": 0.0, "RPBE": 0.0}, {"member": "SiH3Cl", "note": "NbCl4 leaves as fast as its vapour pressure in the model allows at 50 to 75 °C in rev-vdW-DF2; 50 to 75 °C in r²SCAN+rVV10; 100 to 150 °C in optB88-vdW. That rate is an upper bound, and the pressure can be several powers of ten off, so any etching, onset or end of growth there is unsure. Whether the film grows up to 400 °C in rev-vdW-DF2 is reversed if a metal atom can join or leave the film with one halogen, as at a kink. In rev-vdW-DF2 at 200 to 400 °C a dose converts or removes nearly all of the main solid in the one layer within reach, so with a deeper reach it might go on. Near or below the simulated amounts of Cl* and Si*, DFT's layers rebuild the face or react, so their saturation is unsure, and a real face may go on reacting.", "rev-vdW-DF2": 0.0, "r²SCAN+rVV10": 0.0, "optB88-vdW": 0.0}, {"member": "SiH3N(CH3)2", "note": "NbCl4 leaves as fast as its vapour pressure in the model allows at 50 °C in r²SCAN+rVV10; 100 °C in optB88-vdW. That rate is an upper bound, and the pressure can be several powers of ten off, so any etching, onset or end of growth there is unsure. Near or below the simulated amounts of Cl*, NH*, N* and Si*, DFT's layers rebuild the face or react, so their saturation is unsure, and a real face may go on reacting.", "rev-vdW-DF2": 0.0, "r²SCAN+rVV10": 0.0, "optB88-vdW": 0.0}, {"member": "SiH4", "note": "NbCl4 leaves as fast as its vapour pressure in the model allows at 50 and 100 °C in r²SCAN+rVV10; 100 to 175 °C in optB88-vdW. That rate is an upper bound, and the pressure can be several powers of ten off, so any etching, onset or end of growth there is unsure. Whether the film grows up to 400 °C in rev-vdW-DF2 is reversed if a metal atom can join or leave the film with one halogen, as at a kink. In rev-vdW-DF2 at 200 to 400 °C a dose converts or removes nearly all of the main solid in the one layer within reach, so with a deeper reach it might go on. Near or below the simulated amounts of Cl* and Si*, DFT's layers rebuild the face or react, so their saturation is unsure, and a real face may go on reacting.", "rev-vdW-DF2": 0.0, "r²SCAN+rVV10": 0.0}, {"member": "SiH4 and then H2", "note": "NbCl4 leaves as fast as its vapour pressure in the model allows at 50 and 100 °C in r²SCAN+rVV10; 100 to 175 °C in optB88-vdW. That rate is an upper bound, and the pressure can be several powers of ten off, so any etching, onset or end of growth there is unsure. Whether the film grows up to 400 °C in rev-vdW-DF2 is reversed if a metal atom can join or leave the film with one halogen, as at a kink. In rev-vdW-DF2 at 200 to 400 °C a dose converts or removes nearly all of the main solid in the one layer within reach, so with a deeper reach it might go on. Near or below the simulated amounts of Cl* and Si*, DFT's layers rebuild the face or react, so their saturation is unsure, and a real face may go on reacting.", "rev-vdW-DF2": 0.0, "r²SCAN+rVV10": 0.0}, {"member": "SiHCl3 and then H2", "note": "That rate is an upper bound, and the pressure can be several powers of ten off, so any etching, onset or end of growth there is unsure. Near or below the simulated amounts of Cl* and Si*, DFT's layers rebuild the face or react, so their saturation is unsure, and a real face may go on reacting.", "rev-vdW-DF2": 0.0, "r²SCAN+rVV10": 0.0, "optB88-vdW": 0.0, "RPBE": 0.0}]}]}